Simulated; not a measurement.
{"formula": "La4IrIn", "space_group": "C2/c", "property": "Bader charges", "method": {"name": "r²SCAN, with Bader's analysis of the density", "program": "our DFT code", "known_error": "In our tests on over 100 crystals, our DFT code's and VASP's mean charges of an element differed by 0.01 e in the median, and by about 0.3 e at most, in perchlorates, where our DFT code's match a calculation with all the electrons."}, "notes": ["Sites are numbered by element in the order of the structure's list, and are given only where an element's atoms differ by 0.05 e or more.", "A Bader charge is not an oxidation state: in a salt it's usually smaller, and in an alloy it also counts how the atoms share the space.", "Our own script averages the atoms' charges, and gives any maximum of the density on a bond between two like atoms of a non-metal or metalloid to those atoms.", "Electrons between the atoms, as in an electride, count as an atom's unless the density has a maximum there.", "The values leave out spin–orbit coupling."], "caution": "The crystal's structure or ground state is in some doubt; see the notes after the results.", "structure": {"cell": {"a": 9.071, "b": 14.647, "c": 6.255, "beta": 114.22}, "sites": [["La", "8f", 0.1141, 0.1823, 0.0738], ["La", "8f", 0.2268, 0.4316, 0.347], ["Ir", "4e", 0, 0.0019, 0.25], ["In", "4e", 0, 0.6219, 0.25]], "relaxed_in": "r²SCAN", "starting_structure": "a guess, made by putting other elements into a known structure and scaling its cell"}, "values": {"mean_charges_e": {"La": 0.9, "Ir": -1.83, "In": -1.77}, "charges_of_unlike_sites_e": {"La1": 0.8, "La2": 0.99}, "mean_basin_volumes_Å3": {"La": 29.8, "Ir": 28.1, "In": 42.2}}, "ground_state": {"method": "r²SCAN", "program": "our DFT code", "energy_above_hull_meV_per_atom": 64, "magnetic_order": "ferromagnetic", "kind_of_order_is_decided_in_this_method": false}, "notes_on_the_results": {"notes": ["The remaining notes are on the crystal's structure and ground state.", "Another structure of this formula, one built by analogy with a form of Gd₄IrIn, in space group F-43m, lies 60 meV per atom below the crystal.", "DFT often gives a metal weak moments that the real one lacks, so this one's may not be real."]}, "run_times": {"this_property": ["Our DFT code, r²SCAN single point with Bader charges (12 atoms, 288 k-points, spin-polarised): 2.6 min on 16 vCPUs (Intel Xeon)."]}}